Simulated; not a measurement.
{"formula": "La3AuSiSe7", "space_group": "P6_3", "property": "infrared spectrum", "method": {"name": "r²SCAN+rVV10, from the harmonic vibrations at Γ and the Born charges, with the response to a field in r²SCAN", "program": "dft", "known_error": "In our tests of r²SCAN on 200 measured infrared and Raman lines of 41 crystals, half of the frequencies were within 1.6% and nine in ten within 7%, soft ones worst, but no intensity was compared with a measurement."}, "notes": ["By symmetry, the optical modes are 12E2, seen in Raman spectra alone; 11A + 11E1, seen in both Raman and infrared spectra; and 12B, seen in neither.", "Only a few kinds of bond are examined in naming a mode's motion, so it may also stretch others.", "The lines are at their harmonic, transverse frequencies. Stability away from Γ wasn't calculated. Intensities are areas, averaged over directions and for a mole of the formula as it's written. A relative one has the largest as 100, and is null where symmetry forbids the line. Brackets give the direction of the field that is absorbed. Only the main shares of the kinetic energy are given.", "The values leave out spin–orbit coupling.", "The remaining notes are on the crystal's structure and ground state.", "The gap in r²SCAN+rVV10 is typically 20 to 30% too narrow, by our tests."], "structure": {"cell": {"a": 10.784, "c": 6.115}, "sites": [["La", "6c", 0.1262, 0.3567, 0], ["Au", "2a", 0, 0, 0.4749], ["Si", "2b", "1/3", "2/3", 0.5894], ["Se", "2b", "1/3", "2/3", 0.2213], ["Se", "6c", 0.0935, 0.2671, 0.4873], ["Se", "6c", 0.1098, 0.5851, 0.7333]], "relaxed_in": "r²SCAN+rVV10", "starting_structure": "a guess, made by putting other elements into another crystal's structure, and relaxing or resizing it with learned potentials"}, "values": {"infrared_active_lines": 22, "strongest_line_cm-1": 153, "its_intensity_km_per_mol": 868, "total_intensity_km_per_mol": 3314, "highest_polar_longitudinal_frequency_cm-1": 445, "lines": [{"frequency_cm-1": 43, "symmetry": "A (∥ c)", "relative_intensity": 1, "raman_active": true, "kinetic_energy": "La 49%, Se 28%, Au 22%"}, {"frequency_cm-1": 50, "symmetry": "A (∥ c)", "relative_intensity": 0, "raman_active": true, "kinetic_energy": "Au 55%, La 27%, Se 18%"}, {"frequency_cm-1": 56, "symmetry": "E2", "relative_intensity": null, "raman_active": true, "kinetic_energy": "Au 69%, Se 27%"}, {"frequency_cm-1": 61, "symmetry": "E1 (⊥ c)", "relative_intensity": 0, "raman_active": true, "kinetic_energy": "Au 61%, Se 28%"}, {"frequency_cm-1": 66, "symmetry": "E1 (⊥ c)", "relative_intensity": 0, "raman_active": true, "kinetic_energy": "La 65%, Se 34%"}, {"frequency_cm-1": 68, "symmetry": "E2", "relative_intensity": null, "raman_active": true, "kinetic_energy": "La 47%, Se 44%"}, {"frequency_cm-1": 73, "symmetry": "B", "relative_intensity": null, "raman_active": false, "kinetic_energy": "Se 53%, La 41%"}, {"frequency_cm-1": 78, "symmetry": "E2", "relative_intensity": null, "raman_active": true, "kinetic_energy": "La 68%, Se 29%"}, {"frequency_cm-1": 81, "symmetry": "B", "relative_intensity": null, "raman_active": false, "kinetic_energy": "Au 81%"}, {"frequency_cm-1": 81, "symmetry": "B", "relative_intensity": null, "raman_active": false, "kinetic_energy": "La 59%, Se 23%, Au 18%"}, {"frequency_cm-1": 89, "symmetry": "E1 (⊥ c)", "relative_intensity": 6, "raman_active": true, "kinetic_energy": "Se 60%, La 37%"}, {"frequency_cm-1": 91, "symmetry": "A (∥ c)", "relative_intensity": 2, "raman_active": true, "kinetic_energy": "Se 78%, La 16%"}, {"frequency_cm-1": 94, "symmetry": "E2", "relative_intensity": null, "raman_active": true, "kinetic_energy": "Se 50%, La 47%"}, {"frequency_cm-1": 98, "symmetry": "E1 (⊥ c)", "relative_intensity": 18, "raman_active": true, "kinetic_energy": "Se 72%, La 23%"}, {"frequency_cm-1": 104, "symmetry": "E2", "relative_intensity": null, "raman_active": true, "kinetic_energy": "Se 58%, La 33%"}, {"frequency_cm-1": 108, "symmetry": "B", "relative_intensity": null, "raman_active": false, "kinetic_energy": "La 61%, Se 39%"}, {"frequency_cm-1": 112, "symmetry": "E2", "relative_intensity": null, "raman_active": true, "kinetic_energy": "Se 59%, La 39%"}, {"frequency_cm-1": 116, "symmetry": "E1 (⊥ c)", "relative_intensity": 8, "raman_active": true, "kinetic_energy": "Se 58%, La 41%"}, {"frequency_cm-1": 119, "symmetry": "B", "relative_intensity": null, "raman_active": false, "kinetic_energy": "Se 58%, La 42%"}, {"frequency_cm-1": 129, "symmetry": "E2", "relative_intensity": null, "raman_active": true, "kinetic_energy": "Se 89%"}, {"frequency_cm-1": 131, "symmetry": "E1 (⊥ c)", "relative_intensity": 2, "raman_active": true, "kinetic_energy": "Se 73%, La 25%"}, {"frequency_cm-1": 131, "symmetry": "A (∥ c)", "relative_intensity": 41, "raman_active": true, "kinetic_energy": "La 53%, Se 45%"}, {"frequency_cm-1": 133, "symmetry": "B", "relative_intensity": null, "raman_active": false, "kinetic_energy": "Se 67%, La 29%"}, {"frequency_cm-1": 134, "symmetry": "A (∥ c)", "relative_intensity": 16, "raman_active": true, "kinetic_energy": "Se 62%, La 37%"}, {"frequency_cm-1": 138, "symmetry": "E1 (⊥ c)", "relative_intensity": 24, "raman_active": true, "kinetic_energy": "Se 67%, La 31%"}, {"frequency_cm-1": 140, "symmetry": "E2", "relative_intensity": null, "raman_active": true, "kinetic_energy": "Se 81%, La 17%"}, {"frequency_cm-1": 141, "symmetry": "A (∥ c)", "relative_intensity": 2, "raman_active": true, "kinetic_energy": "Se 90%"}, {"frequency_cm-1": 146, "symmetry": "E2", "relative_intensity": null, "raman_active": true, "kinetic_energy": "Se 84%, La 16%"}, {"frequency_cm-1": 149, "symmetry": "B", "relative_intensity": null, "raman_active": false, "kinetic_energy": "Se 72%, La 28%"}, {"frequency_cm-1": 151, "symmetry": "B", "relative_intensity": null, "raman_active": false, "kinetic_energy": "Se 84%, La 15%"}, {"frequency_cm-1": 152, "symmetry": "A (∥ c)", "relative_intensity": 6, "raman_active": true, "kinetic_energy": "La 64%, Se 34%"}, {"frequency_cm-1": 153, "symmetry": "E1 (⊥ c)", "relative_intensity": 100, "raman_active": true, "kinetic_energy": "Se 77%, La 22%"}, {"frequency_cm-1": 173, "symmetry": "A (∥ c)", "relative_intensity": 6, "raman_active": true, "kinetic_energy": "Se 90%"}, {"frequency_cm-1": 175, "symmetry": "E2", "relative_intensity": null, "raman_active": true, "kinetic_energy": "Se 79%, La 15%"}, {"frequency_cm-1": 177, "symmetry": "E1 (⊥ c)", "relative_intensity": 17, "raman_active": true, "kinetic_energy": "Se 86%"}, {"frequency_cm-1": 179, "symmetry": "B", "relative_intensity": null, "raman_active": false, "kinetic_energy": "Se 96%"}, {"frequency_cm-1": 184, "symmetry": "B", "relative_intensity": null, "raman_active": false, "kinetic_energy": "Se 89%"}, {"frequency_cm-1": 186, "symmetry": "A (∥ c)", "relative_intensity": 5, "raman_active": true, "kinetic_energy": "Se 94%"}, {"frequency_cm-1": 195, "symmetry": "E2", "relative_intensity": null, "raman_active": true, "kinetic_energy": "Se 82%", "motion": "stretches Au–Se"}, {"frequency_cm-1": 195, "symmetry": "E1 (⊥ c)", "relative_intensity": 0, "raman_active": true, "kinetic_energy": "Se 82%, Au 15%", "motion": "stretches Au–Se"}, {"frequency_cm-1": 221, "symmetry": "B", "relative_intensity": null, "raman_active": false, "kinetic_energy": "Se 99%", "motion": "stretches Si–Se symmetrically"}, {"frequency_cm-1": 222, "symmetry": "A (∥ c)", "relative_intensity": 0, "raman_active": true, "kinetic_energy": "Se 99%", "motion": "stretches Si–Se symmetrically"}, {"frequency_cm-1": 393, "symmetry": "E1 (⊥ c)", "relative_intensity": 76, "raman_active": true, "kinetic_energy": "Si 83%, Se 17%", "motion": "stretches Si–Se antisymmetrically"}, {"frequency_cm-1": 405, "symmetry": "E2", "relative_intensity": null, "raman_active": true, "kinetic_energy": "Si 82%, Se 17%", "motion": "stretches Si–Se antisymmetrically"}, {"frequency_cm-1": 433, "symmetry": "A (∥ c)", "relative_intensity": 49, "raman_active": true, "kinetic_energy": "Si 83%, Se 16%", "motion": "stretches Si–Se antisymmetrically"}, {"frequency_cm-1": 440, "symmetry": "B", "relative_intensity": null, "raman_active": false, "kinetic_energy": "Si 84%, Se 15%", "motion": "stretches Si–Se antisymmetrically"}]}, "ground_state": {"method": "r²SCAN+rVV10", "program": "dft", "energy_above_hull_meV_per_atom": 0, "magnetic_order": "none"}, "notes_on_the_results": {"notes": ["The Born charges, as means over directions and each element's atoms, are 4.18 for La, 0.42 for Au, 2.75 for Si and −2.24 for Se. A line's dipole needn't follow from the mean Born charges, since their principal values run from 3.30 to 5.12 for La and from −2.84 to −1.58 for Se."]}, "run_times": {"this_property": ["r²SCAN+rVV10 finite-difference Γ-point phonons with their ground state (24 atoms, 45 k-points): 4.2 min on 16 vCPUs (AMD EPYC).", "r²SCAN DFPT permittivity and Born charges with their ground state (24 atoms, 45 k-points, further k-points of its own for the field's response): 35 s on 16 vCPUs (AMD EPYC).", "Together these used 77 vCPU-minutes."]}}